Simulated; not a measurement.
{"reaction": "Ru(CH2CHCH2)2(cod) + CH3 → Ru(cyclo[CH2CH2CHCHCH2CHCHCH])(CH2CHCH2)2 + CH4", "what": "Abstraction in the gas: CH3 takes H from C.", "abbreviations": {"cod": "1,5-cyclooctadiene, C8H12", "CH2CHCH2": "allyl"}, "about": "One reaction of two uncharged molecules in the gas. The first is a precursor for atomic layer or chemical vapour deposition, a fragment of one or the product of its earlier exchanges, and the other a co-reactant, etchant, by-product or radical that it may meet. Such reactions run where doses overlap, and are only analogues of those on a surface. The reaction was listed by rule, so the same pair may react faster in another way, and its molecules may never have been made. Each is taken as a monomer, though some, such as BH3 and many of Al's, dimerise. Formulas show which atoms are joined, and no multiple bonds.", "method": {"program": "PySCF 2.15.1, in Gaussian basis sets with density fitting. Elements beyond Kr have scalar-relativistic core potentials, and lighter ones no relativity.", "search": "The learned potential OrbMol-v2 searched each molecule's shapes, conformers and spins. It sought the path from random guesses with the bonds half made, and by drawing the free molecules together, and followed each saddle down on both sides. Isomers of one complex are taken to interconvert freely.", "structures": "The lowest few forms of each molecule and the lowest path's saddles were relaxed in ωB97X-D3(BJ), in def2-TZVP with def2-SVP on C and H. So were that path's intermediates, and the reactants' complex and the deepest one where the potential binds them by over 34 kJ/mol, in one whole spin. That functional also gave the harmonic vibrations (by finite differences), the dipoles, the Mayer bond orders and the Hirshfeld charges, whose free atoms are spherical, spin-restricted Hartree–Fock ones.", "energies": "Single points on those structures in def2-TZVPD, with no counterpoise correction. ωB97M-V is the main method, and each molecule has the spin that is lowest in it. Open shells are unrestricted, and so is a singlet saddle, pair's complex or molecule with a partly filled d shell, where ωB97X-D3(BJ) finds that lower. Those states were tested for stability only in that functional, from which the others start. The d⁰ molecules of Cr, Ru and Os were tested too, unless a doubt says otherwise, but are taken as open shells only where all four functionals prefer that by 8 kJ/mol or more, since exact exchange favours it. Other singlet molecules are restricted and untested. r²SCAN has no exact exchange, and usually puts barriers too low. Spin–orbit coupling is left out, but for the levels of free O, OH and halogen atoms, which are from separate first-order PBE0 runs in our DFT code.", "thermal_terms": "Ideal gases at 1 bar, of rigid rotors with unscaled harmonic vibrations, each in one conformer. The entropy of modes under about 100 cm⁻¹ is damped by Grimme's formula. All the methods share these terms.", "rates": "Transition-state theory from the free reactants over each saddle, with Eckart's tunnelling. That is in series with their meeting, as hard spheres 5 Å across, and with the products' parting, by detailed balance with such a meeting (or for a single product, with its falling apart at kT/h). They're forward rates, in the limit of high pressure, with any complex in a steady state. An error of 10 kJ/mol changes one eightfold at 300 °C. The shared entropies' error can be tenfold too, and isn't in the spread."}, "known_errors": ["Against measurements on small molecules, ωB97M-V missed three of our five marks. Its reaction enthalpies are off by 7 kJ/mol on average (8%) in 27 cases with no transition metal, which passed, and by 20 (24%) in 14 with one, which missed. Its 16 rates of abstraction are off threefold on average, which passed. Its 12 other rates are off twentyfold, and their changes between like cases by 106%, which missed. The worst are its only two of transition metals: Ti(NMe2)4 with NH3 is ten million times too slow, for no known reason, and Fe(CO)4 with H2, which changes spin, 20,000 times too fast. Its 20 activation energies are off by 7 kJ/mol (42%), which missed. In that order CCSD(T), which lacks that Ti case, is off by 6%, 16%, elevenfold, eightfold and 21%. Four more cases have no calculated rate. Nearly all the rates are of silanes and germanes, and none is of Mo, W, Ru, Rh or Ir, nor of an exchange between centres, a silylation, an addition to an oxo or a transfer of O.", "In 47 random cases with a rate, most of them small, a separate search from other random starts gave one over ten times higher in 1 (2%), by 300,000 times, and over ten times lower in 2.", "DFT refines only the potential's lowest saddle for a stage, unless that fails. "], "molecules": {"Ru(CH2CHCH2)2(cod)": {"spin": "singlet", "reacting_bonds": ["C–H 1.11 Å, order 0.94"], "charges_e": ["Ru +0.40", "C -0.08"], "dipole_D": 0.11, "symmetry_number": 2}, "CH3": {"spin": "doublet", "dipole_D": 0.0, "symmetry_number": 6}, "Ru(cyclo[CH2CH2CHCHCH2CHCHCH])(CH2CHCH2)2": {"search": "This form is from a further search, which started from a like molecule's form. It's 1 kJ/mol under the first search's in ωB97M-V, from which the path was sought.", "spin": "doublet", "charges_e": ["Ru +0.39"], "dipole_D": 0.33, "symmetry_number": 1}, "CH4": {"spin": "singlet", "reacting_bonds": ["C–H 1.10 Å, order 1.00"], "dipole_D": 0.0, "symmetry_number": 12}}, "reaction_enthalpy_at_298_K_kJ_mol": {"ωB97M-V": -31.3, "PW6B95-D3(BJ)": -46.2, "PBE0-D3(BJ)": -39.0, "r²SCAN-D4": -39.6, "range": "14.9 kJ/mol, 38% of their mean size", "signs": "agree"}, "of_which_zero_point_kJ_mol": 0.6, "reaction_entropy_at_298_K_J_mol_K": 15.7, "ωB97M-V_reaction_free_energy_at_1_bar_kJ_mol": {"100 °C": -37.0, "200 °C": -38.4, "300 °C": -39.6, "400 °C": -40.8}, "paths": [{"whole_spin": "doublet", "tries": 224, "path": "The lowest found. A lower one may exist.", "stages": [{"saddle_between": "the reactants' complex and the products' complex, by descents on the potential, whose saddle is like this one", "imaginary_mode_cm-1": "1575i", "enthalpy_over_the_free_reactants_at_298_K_kJ_mol": {"ωB97M-V": 34.8, "PW6B95-D3(BJ)": 23.1, "PBE0-D3(BJ)": 18.6, "r²SCAN-D4": 16.6, "range": "18.2 kJ/mol, 78% of their mean size", "signs": "agree"}, "of_which_zero_point_kJ_mol": -3.4, "entropy_at_298_K_J_mol_K": -129.6, "parting": ["C–H 1.28 Å, order 0.56"], "forming": ["C–H 1.44 Å, order 0.48"], "charge_on_the_first_reactants_atoms_e": 0.03, "spin_on_them": 0.45, "structure_Å": "Ru 0.00 0.00 0.00; C -1.06 -1.94 0.33; H -0.33 -2.74 0.19; H -1.70 -2.04 1.21; C -1.59 -1.25 -0.79; H -2.57 -0.78 -0.68; C -0.77 -0.85 -1.87; H -1.20 -0.19 -2.62; H -0.01 -1.53 -2.27; C 0.01 2.11 -0.77; H 0.24 2.27 -1.83; H 0.60 2.70 -0.07; C -1.29 1.69 -0.44; H -1.99 1.47 -1.26; C -1.61 1.21 0.86; H -1.22 1.71 1.75; H -2.60 0.76 1.00; C 1.21 0.90 1.59; H 0.70 1.80 1.94; C 0.69 -0.33 2.05; H -0.18 -0.28 2.72; C 1.51 -1.59 2.18; H 2.16 -1.53 3.07; H 0.83 -2.43 2.35; C 2.35 -1.87 0.92; H 3.36 -1.44 1.02; H 2.51 -2.95 0.81; C 1.70 -1.34 -0.35; H 1.39 -2.12 -1.05; C 1.99 -0.08 -0.92; H 1.88 0.02 -2.00; C 2.91 0.91 -0.28; H 4.10 0.45 -0.42; H 2.95 1.85 -0.85; C 2.67 1.13 1.21; H 3.32 0.48 1.81; H 2.95 2.16 1.47; C 5.43 -0.10 -0.51; H 5.79 -0.14 0.52; H 5.26 -1.09 -0.96; H 5.98 0.60 -1.15"}], "lowest_complexes_found": [{"what": "the products' complex", "enthalpy_over_the_free_reactants_at_298_K_kJ_mol": {"ωB97M-V": -60.1, "PW6B95-D3(BJ)": -70.9, "PBE0-D3(BJ)": -64.3, "r²SCAN-D4": -64.8, "range": "10.8 kJ/mol, 17% of their mean size", "signs": "agree"}, "entropy_at_298_K_J_mol_K": -83.9, "parting": ["C–H 2.74 Å, order 0.02"], "forming": ["C–H 1.10 Å, order 0.99"], "charge_on_the_first_reactants_atoms_e": 0.05, "spin_on_them": 0.99}, {"what": "the reactants' complex", "enthalpy_over_the_free_reactants_at_298_K_kJ_mol": {"ωB97M-V": -3.2, "PW6B95-D3(BJ)": -3.8, "PBE0-D3(BJ)": -3.7, "r²SCAN-D4": -3.0, "range": "0.8 kJ/mol, of values near zero", "signs": "agree"}, "entropy_at_298_K_J_mol_K": -91.4, "parting": ["C–H 1.10 Å, order 0.94"], "forming": ["C–H 3.77 Å, order 0.00"], "charge_on_the_first_reactants_atoms_e": -0.02, "spin_on_them": 0.04}]}], "rates": {"°C": [100, 200, 300, 400], "log10_rate_constant_cm3_per_molecule_and_s": {"ωB97M-V": [-17.4, -16.6, -16.0, -15.5], "PW6B95-D3(BJ)": [-15.8, -15.3, -14.9, -14.6], "PBE0-D3(BJ)": [-15.2, -14.8, -14.5, -14.3], "r²SCAN-D4": [-15.0, -14.6, -14.3, -14.1], "range": [2.4, 2.0, 1.7, 1.4]}, "ωB97M-V_log10_chance_per_collision": [-8.2, -7.4, -6.8, -6.4], "ωB97M-V_limited_at_300_°C_by": "a saddle", "ωB97M-V_tunnelling_factor_at_the_highest_saddle": [5.8, 2.9, 2.0, 1.7]}, "run_times": ["search over shapes, conformers and spins, with the learned potential OrbMol-v2, 2 runs (36 to 37 atoms): 225 to 252 s each on 16 vCPUs (AMD EPYC).", "ωB97X-D3(BJ) relaxations and vibrations, and single points in four functionals, in PySCF, 3 runs (36 to 37 atoms): 7,292 to 9,869 s each on 16 vCPUs (AMD EPYC, Intel Xeon).", "search over shapes, conformers and spins, with the learned potential OrbMol-v2, 2 runs (4 to 5 atoms): 9 to 13 s each on 4 vCPUs (AMD EPYC, Intel Xeon).", "ωB97X-D3(BJ) relaxations and vibrations, and single points in four functionals, in PySCF, 2 runs (4 to 5 atoms): 15 to 17 s each on 4 vCPUs (AMD EPYC).", "search for a reaction's path, with the learned potential OrbMol-v2, 2 runs (41 atoms): 1,509 to 2,173 s each on 16 vCPUs (AMD EPYC, Intel Xeon).", "ωB97X-D3(BJ) saddle search and vibrations, and single points in four functionals, in PySCF (41 atoms): 15,008 s on 16 vCPUs (Intel Xeon).", "ωB97X-D3(BJ) relaxation of a complex, its vibrations, and single points in four functionals, in PySCF, 2 runs (41 atoms): 13,750 to 16,705 s each on 16 vCPUs (AMD EPYC, Intel Xeon)."]}